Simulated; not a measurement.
{"series": "Diffusion of Ag in place of Si, with one Si vacancy, along grain boundaries of NiSi (MnP type)", "what_changes": "the boundary", "about": "These values are gathered from the members' own records, and the series may have further members that aren't given here. A pair of members is compared in the methods that have both. The methods disagree on it if two put it in opposite orders, each by more than any stated margin, and it's otherwise too close to tell if one is within that margin. Signs are counted likewise. A percentage is null where the mean size is within the margin. Agreement between methods doesn't show that they're right.", "quantities": [{"quantity": "migration barrier in the easiest direction, in eV", "methods_and_checks": ["r²SCAN forms and saddles in the DFT code, from a learned potential's search, with the other methods as single points on those structures, scaled to their own lattices. They're at 0 K, with one defect in a small periodic cell. Each migration barrier counts from the lowest state in its own cell, so a boundary that binds the mover can have a higher one than the crystal and still carry more. A migration barrier leaves out the cost of forming the defect. Antisites weren't sought beside a guest, while one of the host's own defects stands for any small group that was found with that atom less or more. Too few measurements could be compared to pass or fail our migration barriers in conducting compounds. The mean error of r²SCAN was 1.56 eV for 3 loosely measured activation energies of guests in films of TiN (205% of their size, with all of ours too high). Such measurements disagree widely, and a film may have open gaps between its grains."], "members": [{"member": "(011) twin boundary", "r²SCAN": 1.5, "PBEsol": 1.6, "RPBE": 1.41}, {"member": "(101) twin boundary", "r²SCAN": 1.53, "PBEsol": 1.52, "RPBE": 1.44}, {"member": "(110) twin boundary", "r²SCAN": 1.86, "PBEsol": 1.91, "RPBE": 1.7}], "agreement": {"margin": 0.05, "all methods": {"on_each_member's_sign": {"agree": 3, "disagree": 0}, "on_each_pair's_order": {"agree": 2, "disagree": 0, "too_close_to_tell": 1}}, "PBEsol against r²SCAN": {"on_each_member's_sign": {"agree": 3, "disagree": 0}, "on_each_pair's_order": {"agree": 2, "disagree": 0, "too_close_to_tell": 1}, "mean_difference": 0.0467, "mean_absolute_difference_as_percent_of_the_mean_size": 3.3, "mean_absolute_difference_in_changes_between_members_as_percent_of_their_mean_size": 30.6}, "RPBE against r²SCAN": {"on_each_member's_sign": {"agree": 3, "disagree": 0}, "on_each_pair's_order": {"agree": 2, "disagree": 0, "too_close_to_tell": 1}, "mean_difference": -0.113, "mean_absolute_difference_as_percent_of_the_mean_size": 7.0, "mean_absolute_difference_in_changes_between_members_as_percent_of_their_mean_size": 19.4}}}, {"quantity": "segregation energy of the lowest state, in eV (negative where it's bound)"}, {"quantity": "migration barrier in the easiest direction less the perfect crystal's, in eV", "methods_and_checks": ["r²SCAN forms and saddles in the DFT code, from a learned potential's search, with the other methods as single points on those structures, scaled to their own lattices. They're at 0 K, with one defect in a small periodic cell. Each migration barrier counts from the lowest state in its own cell, so a boundary that binds the mover can have a higher one than the crystal and still carry more. A migration barrier leaves out the cost of forming the defect. Antisites weren't sought beside a guest, while one of the host's own defects stands for any small group that was found with that atom less or more. Too few measurements could be compared to pass or fail our migration barriers in conducting compounds. The mean error of r²SCAN was 1.56 eV for 3 loosely measured activation energies of guests in films of TiN (205% of their size, with all of ours too high). Such measurements disagree widely, and a film may have open gaps between its grains."], "members": [{"member": "(011) twin boundary", "r²SCAN": 0.14, "PBEsol": 0.13, "RPBE": 0.17}, {"member": "(101) twin boundary", "r²SCAN": 0.18, "PBEsol": 0.06, "RPBE": 0.19}, {"member": "(110) twin boundary", "r²SCAN": 0.5, "PBEsol": 0.45, "RPBE": 0.46}], "agreement": {"margin": 0.05, "all methods": {"on_each_member's_sign": {"agree": 3, "disagree": 0}, "on_each_pair's_order": {"agree": 2, "disagree": 0, "too_close_to_tell": 1}}, "PBEsol against r²SCAN": {"on_each_member's_sign": {"agree": 3, "disagree": 0}, "on_each_pair's_order": {"agree": 2, "disagree": 0, "too_close_to_tell": 1}, "mean_difference": -0.06, "mean_absolute_difference_as_percent_of_the_mean_size": 22.0, "mean_absolute_difference_in_changes_between_members_as_percent_of_their_mean_size": 30.6}, "RPBE against r²SCAN": {"on_each_member's_sign": {"agree": 3, "disagree": 0}, "on_each_pair's_order": {"agree": 2, "disagree": 0, "too_close_to_tell": 1}, "mean_difference": 0.0, "mean_absolute_difference_as_percent_of_the_mean_size": 9.8, "mean_absolute_difference_in_changes_between_members_as_percent_of_their_mean_size": 19.4}}}, {"quantity": "activation energy of that mover's dilute flux in the easiest direction less the perfect crystal's, in eV (with the segregation energy counted)", "methods_and_checks": ["r²SCAN forms and saddles in the DFT code, from a learned potential's search, with the other methods as single points on those structures, scaled to their own lattices. They're at 0 K, with one defect in a small periodic cell. Each migration barrier counts from the lowest state in its own cell, so a boundary that binds the mover can have a higher one than the crystal and still carry more. A migration barrier leaves out the cost of forming the defect. Antisites weren't sought beside a guest, while one of the host's own defects stands for any small group that was found with that atom less or more. Too few measurements could be compared to pass or fail our migration barriers in conducting compounds. The mean error of r²SCAN was 1.56 eV for 3 loosely measured activation energies of guests in films of TiN (205% of their size, with all of ours too high). Such measurements disagree widely, and a film may have open gaps between its grains. "], "members": [{"member": "(011) twin boundary", "r²SCAN": -0.31, "PBEsol": -0.38, "RPBE": -0.27}, {"member": "(101) twin boundary", "r²SCAN": -0.07, "PBEsol": -0.18, "RPBE": -0.12}, {"member": "(110) twin boundary", "r²SCAN": -0.85, "PBEsol": -0.87, "RPBE": -0.78}], "agreement": {"margin": 0.05, "all methods": {"on_each_member's_sign": {"agree": 3, "disagree": 0}, "on_each_pair's_order": {"agree": 3, "disagree": 0}}, "PBEsol against r²SCAN": {"on_each_member's_sign": {"agree": 3, "disagree": 0}, "on_each_pair's_order": {"agree": 3, "disagree": 0}, "mean_difference": -0.0667, "mean_absolute_difference_as_percent_of_the_mean_size": 16.3, "mean_absolute_difference_in_changes_between_members_as_percent_of_their_mean_size": 11.5}, "RPBE against r²SCAN": {"on_each_member's_sign": {"agree": 3, "disagree": 0}, "on_each_pair's_order": {"agree": 3, "disagree": 0}, "mean_difference": 0.02, "mean_absolute_difference_as_percent_of_the_mean_size": 13.0, "mean_absolute_difference_in_changes_between_members_as_percent_of_their_mean_size": 15.4}}}]}